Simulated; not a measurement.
{"material": "amorphous Si₃₈Sr₃₁Mg₂₂La₉ oxynitride with 7% N", "family": "silicate, aluminate and oxynitride glasses", "design": {"Al": 0, "Mg": 22, "Sr": 31, "La": 9, "Y": 0, "Sc": 0, "Ta": 0, "Ti": 0, "nitrogen": 7}, "nominal_atomic_percent": {"Si": 15.99, "Sr": 13.04, "Mg": 9.26, "La": 3.79, "O": 53.87, "N": 4.05}, "method": "One small cell of this glass, which a learned potential quenched from the melt. r²SCAN in the DFT code relaxed the atoms without spin, in a cell whose volume the potential had set, and HSE06 was run on the result. A gap lies between a cell's highest filled and lowest empty levels at Γ, so tail and defect states count. The formation energy is from the elements' crystals and O₂ and N₂ molecules, with no correction. The quench is many orders of magnitude faster than any real melt's, and the glass has no hydrogen or pores, so a deposited film may be denser or lighter. This composition may crystallise, unmix or lose nitrogen when it is really melted.", "check_against_measurements": "None of these values has been checked against measurements.", "atoms_in_the_cell": {"La": 3, "Mg": 8, "N": 3, "O": 43, "Si": 12, "Sr": 11}, "shows_crystalline_order": false, "formation_energy_ev_per_atom": -2.991, "r2scan_gap_ev": 3.612, "hse06_gap_ev": 4.542, "relaxation": {"converged": true, "steps": 7, "energy_change_ev": -0.113, "largest_force_left_ev_per_angstrom": 0.052}, "structure_from_the_learned_potential": {"cubic_cell_side_angstrom": 10.487, "positions_angstrom": {"La": [[7.163, 8.189, 4.917], [7.868, 1.887, 10.201], [2.786, 10.178, 6.554]], "Mg": [[1.71, 5.682, 1.599], [10.374, 3.447, 2.321], [5.447, 5.15, 4.956], [9.257, 0.405, 3.634], [9.279, 8.299, 1.492], [1.712, 1.084, 3.406], [0.209, 0.265, 0.843], [9.065, 6.954, 8.176]], "N": [[8.734, 4.38, 3.188], [6.548, 1.867, 8.383], [0.393, 9.343, 7.605]], "O": [[5.612, 9.237, 1.776], [3.852, 2.454, 9.26], [2.759, 6.657, 0.327], [0.988, 8.607, 5.063], [6.667, 4.234, 0.18], [4.394, 1.454, 6.804], [6.178, 9.294, 6.4], [9.665, 0.647, 9.353], [6.294, 1.291, 1.584], [0.031, 5.839, 8.847], [4.497, 10.458, 9.036], [0.008, 9.375, 2.678], [2.354, 5.826, 6.355], [9.371, 3.441, 9.152], [1.644, 1.218, 5.327], [3.732, 7.771, 7.527], [9.2, 9.97, 5.475], [3.197, 2.116, 2.665], [8.131, 6.29, 1.124], [4.576, 6.939, 5.062], [8.901, 7.201, 3.298], [8.465, 8.743, 8.752], [9.287, 4.208, 5.969], [8.714, 2.02, 4.679], [7.235, 10.257, 3.628], [1.563, 7.141, 2.962], [6.528, 5.982, 3.322], [0.049, 8.923, 10.373], [7.521, 6.122, 8.947], [5.663, 6.691, 0.132], [8.211, 10.003, 1.242], [1.528, 4.194, 3.243], [6.811, 3.714, 5.107], [1.803, 1.226, 0.096], [4.07, 3.943, 4.284], [4.843, 5.273, 7.011], [0.247, 4.581, 0.749], [2.55, 9.696, 3.097], [10.467, 1.515, 2.384], [1.585, 3.671, 9.218], [3.692, 4.578, 1.793], [1.851, 1.456, 7.907], [9.337, 7.446, 6.253]], "Si": [[3.076, 3.688, 3.016], [0.104, 4.413, 9.615], [8.43, 3.621, 4.709], [4.931, 1.398, 8.377], [2.185, 2.113, 9.317], [10.178, 8.865, 6.135], [9.842, 9.551, 8.992], [8.087, 5.897, 2.77], [3.83, 6.517, 6.478], [7.007, 5.828, 10.463], [1.308, 8.681, 3.386], [6.808, 10.273, 2.046]], "Sr": [[4.09, 4.955, 9.847], [1.747, 7.529, 8.983], [10.138, 1.635, 6.878], [0.387, 5.918, 4.9], [2.889, 3.34, 6.346], [5.929, 8.498, 8.709], [7.278, 4.179, 7.608], [3.914, 0.402, 1.058], [6.629, 1.066, 5.762], [4.315, 7.237, 2.197], [5.987, 3.491, 2.489]]}}, "structure_relaxed_by_dft": {"cubic_cell_side_angstrom": 10.487, "positions_angstrom": {"La": [[7.114, 8.2, 4.864], [7.878, 1.88, 10.217], [2.727, 10.198, 6.564]], "Mg": [[1.7, 5.715, 1.6], [10.384, 3.455, 2.322], [5.458, 5.143, 4.919], [9.263, 0.418, 3.651], [9.255, 8.298, 1.474], [1.693, 1.115, 3.408], [0.23, 0.3, 0.826], [9.084, 6.932, 8.184]], "N": [[8.719, 4.348, 3.167], [6.552, 1.829, 8.381], [0.387, 9.339, 7.614]], "O": [[5.575, 9.218, 1.907], [3.872, 2.469, 9.242], [2.768, 6.691, 0.341], [0.946, 8.6, 5.07], [6.659, 4.217, 0.153], [4.391, 1.419, 6.821], [6.202, 9.295, 6.386], [9.679, 0.624, 9.388], [6.267, 1.257, 1.546], [0.069, 5.85, 8.862], [4.48, 10.453, 9.072], [10.423, 9.384, 2.7], [2.401, 5.843, 6.33], [9.413, 3.445, 9.145], [1.625, 1.248, 5.325], [3.791, 7.752, 7.543], [9.192, 9.994, 5.493], [3.195, 2.12, 2.662], [8.149, 6.254, 1.08], [4.646, 6.949, 5.075], [8.89, 7.175, 3.26], [8.49, 8.707, 8.794], [9.279, 4.237, 5.962], [8.74, 2.032, 4.71], [7.283, 10.302, 3.599], [1.538, 7.166, 2.957], [6.518, 5.933, 3.255], [0.091, 8.926, 10.394], [7.527, 6.088, 8.918], [5.676, 6.681, 0.12], [8.128, 9.95, 1.147], [1.522, 4.179, 3.279], [6.822, 3.722, 5.102], [1.835, 1.256, 0.104], [4.076, 3.941, 4.27], [4.882, 5.245, 6.981], [0.255, 4.599, 0.76], [2.467, 9.731, 3.115], [10.459, 1.52, 2.378], [1.635, 3.717, 9.259], [3.659, 4.603, 1.803], [1.825, 1.524, 7.911], [9.296, 7.458, 6.259]], "Si": [[3.067, 3.693, 3.015], [0.127, 4.426, 9.626], [8.435, 3.623, 4.709], [4.93, 1.38, 8.395], [2.206, 2.151, 9.327], [10.144, 8.868, 6.149], [9.855, 9.532, 9.021], [8.087, 5.874, 2.728], [3.879, 6.518, 6.483], [7.012, 5.806, 10.433], [1.243, 8.694, 3.386], [6.798, 10.252, 2.037]], "Sr": [[4.082, 4.972, 9.852], [1.792, 7.539, 8.978], [10.123, 1.636, 6.882], [0.385, 5.936, 4.914], [2.902, 3.353, 6.357], [5.978, 8.526, 8.712], [7.235, 4.155, 7.597], [3.89, 0.354, 1.092], [6.63, 1.046, 5.766], [4.337, 7.184, 2.216], [5.97, 3.464, 2.457]]}}, "run_times": ["a learned potential's quench at 7 K/ps in LAMMPS, 4 melts to a run, 4 runs (399 to 402 atoms): 2,130 to 3,711 s each on 4 vCPUs (AMD EPYC).", "a learned potential's quench of 6 small cells in LAMMPS (79 atoms): 221 s on 4 vCPUs (AMD EPYC).", "r²SCAN relaxation, 6 runs (76 to 80 atoms): 43 to 130 s each on 16 vCPUs (Intel Xeon).", "r²SCAN single point, 6 runs (76 to 80 atoms): 6 to 19 s each on 16 vCPUs (AMD EPYC, Intel Xeon).", "HSE06 single point, 6 runs (76 to 80 atoms): 26 to 40 s each on 16 vCPUs (Intel Xeon)."]}